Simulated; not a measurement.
{"capacitor": "A film of wurtzite GaN (0001), 8 cation planes thick, at the polar bulk's lattice, between N-ended MoN(0001) electrodes", "model": "It's a periodic stack at 0 K, which starts as one domain with abrupt, coherent interfaces, though the search may move their outermost anions. One slab of the electrode joins the film's top to the next image's bottom, which shorts the capacitor. The cell's area is 26.3 Å², each plane has 3 of the film's cations, and the electrodes are strained onto it. Unless a change is named, the film starts stoichiometric, in whole bilayers. Polarisation is counted from the flat, layered form's, so it points to the metal-polar face.", "method": "Plane-wave PAW DFT in VASP 6.6.1 at 520 eV, with 6 irreducible k-points, Gaussian smearing of 0.15 eV and no spin. For each face the learned potential PET-MAD proposed structures, from a basin-hopping search of the registry and the outermost atoms' places, at one orientation of the electrode. Where it found several low ones, they were ranked by three DFT steps each, in a film of 6 cation planes whose middle was held as in the bulk. The whole stack's atoms and its third cell vector were then relaxed in r²SCAN+rVV10, with PET-MAD proposing the steps. Every other method is a single point on that structure. A barrier is the distance from the Fermi level to the film's band edge, extrapolated to its outermost cations along the straight line of the electrostatic potential at its middle's atoms, whose slope is the field. In a polar (001) fluorite that line is fitted with a tail from each face, which falls to 31% a plane, so its field is the one that the middle would have without the faces' distortions. r²SCAN+rVV10's edges are those of a crystal that repeats the film's middle, on a Γ-centred mesh and without spin–orbit coupling. Each other method's edges are those, moved by its difference from r²SCAN+rVV10 in the bulk. r²SCAN+rVV10, PBEsol, LDA and RPBE, whose gaps are too small, are each self-consistent in the whole stack. The values with HSE06's edges keep r²SCAN+rVV10's potential and Fermi level in the stack. Here HSE06 is also self-consistent in the whole stack, electrode included, on a coarser mesh of 2 irreducible k-points. Its difference from r²SCAN+rVV10 on that mesh is added to r²SCAN+rVV10's values on the usual one. A hybrid isn't reliable in metals, so neither HSE06 value is a reference for the other. As a second code, Quantum ESPRESSO 7.5 repeats PBEsol on the same structure and k-points, with PseudoDojo's norm-conserving pseudopotentials at 84 Ry.", "known_errors": "These ideal interfaces miss our marks against measured ones, which are rough, oxidised and full of defects. Our 52 barriers with HSE06's edges are a mean of 0.6 eV (28%) off, counting three that we couldn't calculate as wholly wrong, and their changes between electrodes 0.47 eV (94%), with 71% of signs right. In GaN the Fermi level always came out too near the valence band, by up to 1.2 eV. In our own tests, HSE06 in the whole stack differed from its edges alone by a mean of 0.15 eV, and by up to 0.7 (25%). An electrode twice as thick moved two stacks' barriers by up to 0.07 eV (3%), and Quantum ESPRESSO matched VASP's PBEsol barriers to a mean of 0.01 eV (under 1%). Faces of nearly the same energy can have very different barriers, and the search can miss a lower one. Between HfO₂, Hf₀.₅Zr₀.₅O₂ and ZrO₂ on one electrode, beyond the usual shift between those films, 30% of the barriers differed by over 0.25 eV (14% of their mean), and the worst by 2.5 eV, which can reverse the change on switching. So such a difference may come from the face that was found, and not from the film or electrode.", "numerical_checks": "The relaxation took 7 DFT points, and left a largest force of 0.029 eV/Å. A single point with spin ended with no moment over 0.05 µB. A finer k-mesh moves PBEsol's barriers by up to 0.019 eV (1.0% of its gap), and the voltage across the film from 2.169 to 2.154 V (by 1%).", "doubts": ["Some of these results are doubtful; see the notes after them."], "the_film's_bulk": {"lattice": "stress-free", "atoms_in_its_cell": 4, "that_cell's_r²SCAN+rVV10_edges_A": [3.181, 3.181, 5.181], "angles_deg": [90.0, 90.0, 120.0], "gaps_eV": {"r²SCAN+rVV10": 2.32, "PBEsol": 1.91, "LDA": 1.96, "RPBE": 2.01, "TASK": 3.0, "HSE06": 3.25}, "the_polar_phase's_r²SCAN+rVV10_polarisation_across_the_film_uC_per_cm2": 133.9, "its_PBEsol_optical_permittivity": 5.9}, "the_electrodes": {"crystal": "NiAs-type MoN", "face": "N-ended MoN(0001)", "r²SCAN+rVV10_bulk_a_b_c_A": [2.852, 2.852, 5.681], "principal_strains_to_fit_the_film_percent": [-3.4, -3.4], "atomic_planes": 7, "atoms_in_its_first_plane": {"N": 4}}, "outcome_polarised_upwards": "It stays polar, with 104% of the bulk's polarisation across its middle.", "barriers_at_the_bottom_and_top_eV": {"HSE06's edges on r²SCAN+rVV10's line-up": {"for_electrons": [-0.36, 2.02], "for_holes": [3.56, 1.18]}, "r²SCAN+rVV10": {"for_electrons": [-0.74, 1.64], "for_holes": [3.0, 0.62]}, "PBEsol": {"for_electrons": [-0.86, 1.31], "for_holes": [2.71, 0.54]}, "LDA": {"for_electrons": [-0.79, 1.38], "for_holes": [2.7, 0.53]}, "RPBE": {"for_electrons": [-0.82, 1.39], "for_holes": [2.78, 0.57]}, "HSE06 in the whole stack": {"for_electrons": [-0.43, 2.19], "for_holes": [3.63, 1.01]}, "PBEsol in Quantum ESPRESSO": {"for_electrons": [-0.82, 1.3], "for_holes": [2.7, 0.58]}}, "upward_field_in_the_film_MV_per_cm": {"r²SCAN+rVV10": 13.1, "PBEsol": 11.9, "LDA": 11.9, "RPBE": 12.1, "HSE06 in the whole stack": 14.4, "PBEsol in Quantum ESPRESSO": 11.7}, "barriers_on_the_coarser_mesh_eV": {"r²SCAN+rVV10": {"for_electrons": [-0.84, 1.59], "for_holes": [3.11, 0.68]}, "HSE06": {"for_electrons": [-0.54, 2.13], "for_holes": [3.73, 1.07]}}, "notes_on_the_results": {"doubts": ["In this stack, the bottom electrode's plane 1, counted from the film, slid over the next by 1.6 Å, out of its crystal's stacking.", "In this stack, the top electrode's plane 1, counted from the film, slid over the next by 1.6 Å, out of its crystal's stacking.", "In this stack, in r²SCAN+rVV10 a band edge at a face is within 0.3 eV of the Fermi level or past it, so carriers may spill into the film and screen it more than they would with the true gap."]}, "run_times": ["search for an interface's structure with the learned potential PET-MAD, 2 runs (52 atoms): 148 to 259 s each on 32 vCPUs (AMD EPYC, Intel Xeon).", "first relaxation of a capacitor with the learned potential PET-MAD, 6 runs (64 to 76 atoms): 16 to 19 s each on 8 vCPUs (AMD EPYC).", "PBEsol single points of a capacitor, and of a crystal that repeats its film's middle, in Quantum ESPRESSO (76 atoms): 1,109 s on 32 vCPUs (AMD EPYC)."]}